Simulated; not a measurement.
{"film": "amorphous Ga–Zn oxide (Ga:Zn = 2:1)", "defect": "an oxygen vacancy", "series": "Oxygen vacancies in amorphous Ga–Zn oxide (Ga:Zn = 2:1), from site to site", "method": "Plane-wave PAW DFT in our DFT code, at the one k-point (¼, ¼, ¼) and at the film's own fixed lattice. r²SCAN found the structures, with the middle of a smooth cutoff at 330 eV in the searches and then at 540 eV. HSE06, DD-PBE0 and HISS are single points at those structures, at 510 eV. DD-PBE0 has 1/ε∞ = 0.313 of exact exchange, by the film's calculated ε∞, and HISS is a double range-separated hybrid. An even number of electrons was relaxed without spin, and then tested for a lower magnetic state in r²SCAN, but in the hybrids only at saddles with a narrow gap. \"HSE06, relaxed\" is no single point, but has each structure converged again in HSE06. At each charge DFT relaxed starting structures about the site, and for a full shell that stayed there a learned potential proposed more. The lowest form at the site was taken, which needn't be the lowest in the cell. Where hops were searched, it then settled, step by step, into any lower minimum that it reaches with its electrons kept, either over less than 0.2 eV or, if that minimum is no hop away, by a way no higher than its lowest hop. Values are for the settled form unless they say otherwise. A vacancy lies at that O site of the perfect film which is left over when all O are matched to those by the least movement, so it can move while trapped electrons stay on some of the same metals. An ionised one often settles at another site, and its main level then includes that move. Annealing, which wasn't done, would let an ionised one find lower sites and the glass close up further about it, and so raise its levels. A hop moves an O or H by over 1.5 Å to another site, or changes what an H is bonded to. It keeps any trapped electrons at every minimum and saddle on its way, and in r²SCAN has a barrier back of at least 0.15 eV. Its barrier is r²SCAN's highest saddle over the start, with no zero-point energy or correction for images. Where it has several, those within 0.1 eV of that one were tested too, and some lower ones, as where its prefactor is large. Its rate adds the waiting time over any of them that lengthens the wait by a quarter or more in some method. An untested one may still be the slowest. A rate is along that one way, and counts no time in any minimum but the start. A hop's end may fall further. A single hop may be undone, so these aren't the activation energies of diffusion. Climbing-image nudged elastic bands (NEBs) ran towards the likeliest neighbouring minima. A saddle was sought at each hump, and any that converged was relaxed down both sides, until saddles, or NEBs with no hump, joined the two ends, or a few rounds had run. The lowest hops found are given, with each sort of end in turn. Rates are from harmonic transition-state theory with quantum modes and no thermal expansion, times Skodje and Truhlar's tunnelling factor for a parabolic barrier. A prefactor is one saddle's rate divided by exp(−barrier/kT), so it includes the zero-point energy, which the barrier leaves out. Every method's rate has r²SCAN's prefactor, in which any other mode within 15 cm⁻¹ of zero counts as 15. The modes are the whole cell's, at the lower cutoff. Structures and charges are r²SCAN's. In, Ga and Zn count as bonded to O within 2.65, 2.35 and 2.5 Å, and to H within 2.45, 2.2 and 2.25. A bond to O is broken or made if it passes that by 0.15 Å on both sides. Coordinates are in Å from the O, the vacant site, the H or the middle of two H.", "film's_making": "The film is modelled by 8 cubic, periodic and stoichiometric cells of 168 atoms, with no surface and no hydrogen of their own. A learned potential cooled each from a melt, at 10 K/ps from 1,900 to 700 K, at no pressure. r²SCAN relaxed the cells to zero pressure, though a cube keeps a shear stress of about 1 GPa, and aged them: it put a vacancy (neutral, and +2) or a proton at each O, or a hydride beside each metal atom, relaxed, undid that and relaxed again, and kept any form that was over 0.04 eV lower with no O–O or metal–metal bond. A wider search can still find lower ones. A sputtered or ALD film isn't made so, and its structure may differ.", "known_errors": "At 34 sites r²SCAN's search was repeated with twice the effort and another seed. Of their 50 lowest barriers, 37 stayed within 0.05 eV. The rest moved by a median of 24%, and three several-fold, mostly as the defect began in another form. At the full cutoff and with opposite finite differences, 12 hops' r²SCAN prefactors moved by 0.08 of a decade (root mean square; 20%), but the harmonic approximation itself wasn't tested. Converged again in cells eight times as large, in r²SCAN at the lower cutoff, 61 barriers moved by 0.10 eV (root mean square; 12% of their mean), and most where the defect rearranges the film widely. Nine more had saddles whose filled level lay over r²SCAN's conduction edge or within 0.3 eV of it, and at least four of those ionised. Even with their electrons kept at the defect, the nine fell by 25% on average (17% in HSE06 at those structures), and two by over 75%. At the same structures, 31 r²SCAN barriers differed in VASP by 0.05 eV (root mean square; 6%). Against the RPA at the same structures, 36 barriers of defects with H were on average 12% lower in r²SCAN, and 7 to 8% in HSE06 and DD-PBE0, while HISS's scattered by 12%. For 24 of bare vacancies, the root mean square difference was 5% in HSE06 and DD-PBE0, 10% in r²SCAN and 14% in HISS. ", "lab_check": "We found no measured barrier or rate that is known to be this defect's, so these values are unchecked. Models of films' anneals and transistors' drift that were built on like calculations have missed their tests against measurements.", "cell": {"atoms": "Ga48 Zn24 O96", "side_Å": 12.8, "film's_density_g/cm³": 5.08}, "site": "cell 4, site 103 (Ga2Zn), an O that was chosen at random, apart from its cell's others", "charges": [{"charge": "+2", "start": {"vacant_O_site_in_the_perfect_film": {"its_metals_(and_how_many_O_each_has)": "Ga at 1.83 Å (4 O), Ga at 1.87 Å (4 O), Zn at 1.95 Å (4 O)", "Bader_charge_e": -1.31, "electron's_potential_energy_over_the_mean_at_O_eV": -0.03}}, "search": "12 relaxations at neighbouring places, 32 NEBs and 36 saddles", "hops": [{"hop": "the vacancy moves", "saddles_on_the_way": 1, "film's_change": {"furthest_move": "O by 2.05 Å", "move_over_0.5_Å": "2 O, 2 Ga and 3 Zn", "bonds_broken": "3 Ga–O and 1 Zn–O", "bonds_made": "3 Ga–O and 3 Zn–O"}, "saddle": {"its_unstable_mode_moves_most": "O", "moving_O's_metals": "Ga at 1.76 Å (3 O), Zn at 1.90 Å (4 O)", "atoms_within_3.5_Å_of_the_moving_O_xyz": "O 0.00 0.00 0.00; Ga -1.64 0.29 -0.55; Zn 0.84 -1.25 1.17; O 1.82 -2.21 -0.28; O 2.57 0.23 -1.45; O -2.15 2.05 -0.43; O -2.86 -0.93 -0.01; O 2.39 -0.40 1.96; Ga 1.98 -1.46 -1.95; Ga 1.75 1.90 -1.78; Zn -0.59 3.09 0.25; O 0.06 2.48 2.02; Zn 3.19 0.28 0.40; Ga -0.81 1.20 3.02; O 1.19 3.08 -0.56; O -1.56 -0.58 3.00", "imaginary_wavenumber_cm⁻¹": 55}, "end": {"metals_about_the_emptied_site": "Ga3"}, "end_over_the_start_eV": {"r²SCAN": -1.35, "HSE06": -1.42, "DD-PBE0": -1.47, "HISS": -1.56, "HSE06, relaxed": -1.4}, "barrier_eV": {"r²SCAN": 0.21, "HSE06": 0.25, "DD-PBE0": 0.29, "HISS": 0.32, "HSE06, relaxed": 0.26}, "barrier's_range_across_methods": {"eV": 0.1, "percent_of_their_mean": 39}, "zero-point_change_eV": -0.03, "rates": {"100 °C": {"prefactor_THz": 3.5, "log10_of_the_rate_per_second": {"r²SCAN": 9.7, "HSE06": 9.1, "DD-PBE0": 8.6, "HISS": 8.3, "HSE06, relaxed": 9.0}, "range_in_decades": 1.4}, "250 °C": {"prefactor_THz": 3.1, "log10_of_the_rate_per_second": {"r²SCAN": 10.5, "HSE06": 10.1, "DD-PBE0": 9.7, "HISS": 9.4, "HSE06, relaxed": 10.0}, "range_in_decades": 1.0}, "400 °C": {"prefactor_THz": 2.9, "log10_of_the_rate_per_second": {"r²SCAN": 10.9, "HSE06": 10.6, "DD-PBE0": 10.3, "HISS": 10.1, "HSE06, relaxed": 10.5}, "range_in_decades": 0.8}}}, {"hop": "the vacancy moves", "saddles_on_the_way": 2, "film's_change": {"furthest_move": "O by 2.44 Å", "move_over_0.5_Å": "6 O, 5 Zn and 5 Ga", "bonds_broken": "3 Ga–O and 3 Zn–O", "bonds_made": "4 Ga–O and 5 Zn–O"}, "saddle": {"its_unstable_mode_moves_most": "O", "moving_O's_metals": "Ga at 1.75 Å (4 O), Zn at 1.88 Å (4 O)", "atoms_within_3.5_Å_of_the_moving_O_xyz": "O 0.00 0.00 0.00; Ga -0.75 -0.61 1.46; Zn -0.46 1.38 -1.19; O 0.74 -0.90 2.60; O 1.37 1.54 -1.98; O -1.91 0.28 -2.17; O -1.69 0.61 2.58; O -1.47 -2.35 1.68; Ga -1.44 -1.46 -2.53; O 2.71 -1.84 0.61; Ga 1.60 2.40 1.66; Ga 2.56 -0.90 2.17", "imaginary_wavenumber_cm⁻¹": 93}, "end": {"metals_about_the_emptied_site": "Ga2Zn"}, "end_over_the_start_eV": {"r²SCAN": -0.9, "HSE06": -0.79, "DD-PBE0": -0.68, "HISS": -0.5, "HSE06, relaxed": -0.78}, "barrier_eV": {"r²SCAN": 0.92, "HSE06": 1.04, "DD-PBE0": 1.14, "HISS": 1.31, "HSE06, relaxed": 1.05}, "barrier's_range_across_methods": {"eV": 0.39, "percent_of_their_mean": 36}, "zero-point_change_eV": -0.07, "rates": {"100 °C": {"prefactor_THz": 2.0, "log10_of_the_rate_per_second": {"r²SCAN": -0.1, "HSE06": -1.8, "DD-PBE0": -3.2, "HISS": -5.3, "HSE06, relaxed": -1.9}, "range_in_decades": 5.3}, "250 °C": {"prefactor_THz": 1.4, "log10_of_the_rate_per_second": {"r²SCAN": 3.3, "HSE06": 2.1, "DD-PBE0": 1.1, "HISS": -0.4, "HSE06, relaxed": 2.0}, "range_in_decades": 3.7}, "400 °C": {"prefactor_THz": 1.2, "log10_of_the_rate_per_second": {"r²SCAN": 5.2, "HSE06": 4.3, "DD-PBE0": 3.5, "HISS": 2.3, "HSE06, relaxed": 4.2}, "range_in_decades": 2.9}}}, {"hop": "the vacancy moves", "saddles_on_the_way": 2, "film's_change": {"furthest_move": "O by 1.89 Å", "move_over_0.5_Å": "4 O, 3 Zn and 2 Ga", "bonds_broken": "1 Ga–O and 3 Zn–O", "bonds_made": "3 Ga–O and 2 Zn–O"}, "saddle": {"its_unstable_mode_moves_most": "O", "moving_O's_metals": "Ga at 1.76 Å (3 O), Zn at 1.92 Å (4 O)", "atoms_within_3.5_Å_of_the_moving_O_xyz": "O 0.00 0.00 0.00; Ga 0.08 -1.53 -0.86; Zn 0.96 1.67 -0.05; Ga 0.62 -0.17 2.49; O 1.70 1.13 1.74; O -1.31 -2.54 -0.34; O -2.30 0.18 1.80; Zn -2.42 1.58 0.55; Zn -1.23 0.81 -2.69; O -0.09 -2.00 2.61; O 0.09 2.18 -2.50; O 2.74 1.69 -0.88; O 1.25 -2.50 -1.83", "imaginary_wavenumber_cm⁻¹": 140}, "end": {"metals_about_the_emptied_site": "GaZn3"}, "end_over_the_start_eV": {"r²SCAN": 0.87, "HSE06": 0.96, "DD-PBE0": 1.06, "HISS": 1.22, "HSE06, relaxed": 0.97}, "barrier_eV": {"r²SCAN": 1.15, "HSE06": 1.26, "DD-PBE0": 1.36, "HISS": 1.53, "HSE06, relaxed": 1.27}, "barrier's_range_across_methods": {"eV": 0.37, "percent_of_their_mean": 28}, "zero-point_change_eV": -0.08, "rates": {"100 °C": {"prefactor_THz": 17.0, "log10_of_the_rate_per_second": {"r²SCAN": -2.4, "HSE06": -3.8, "DD-PBE0": -5.2, "HISS": -7.4, "HSE06, relaxed": -3.9}, "range_in_decades": 5.0}, "250 °C": {"prefactor_THz": 12.0, "log10_of_the_rate_per_second": {"r²SCAN": 1.9, "HSE06": 0.9, "DD-PBE0": -0.1, "HISS": -1.6, "HSE06, relaxed": 0.8}, "range_in_decades": 3.6}, "400 °C": {"prefactor_THz": 9.9, "log10_of_the_rate_per_second": {"r²SCAN": 4.4, "HSE06": 3.6, "DD-PBE0": 2.8, "HISS": 1.6, "HSE06, relaxed": 3.5}, "range_in_decades": 2.8}}}]}, {"charge": "0", "start": {"vacant_O_site_in_the_perfect_film,_which_isn't_the_chosen_one": {"its_metals_(and_how_many_O_each_has)": "Ga at 1.84 Å (4 O), Ga at 1.93 Å (5 O), Ga at 1.95 Å (5 O)", "Bader_charge_e": -1.33, "electron's_potential_energy_over_the_mean_at_O_eV": 0.29}, "trapped_electrons": {"of_the_highest_filled_level": "Ga with 3 O has 21% (and gains 0.63 e), Ga with 3 O has 19% (and gains 0.55 e)", "closest_of_those_metals": "Ga–Ga at 2.43 Å, against 3.30 in the perfect film"}}, "search": "21 relaxations at neighbouring places, 68 NEBs and 73 saddles", "ionising": "It can give electrons to the conduction band. In r²SCAN the lowest such way found has its top 1.56 eV over the start. That is only an upper bound, and has no rate, since the band lies well over its true edge at this k-point.", "hops": [{"hop": "the vacancy moves", "saddles_on_the_way": 5, "at_the_highest": "a rearrangement on the way", "film's_change": {"furthest_move": "O by 1.75 Å", "move_over_0.5_Å": "10 O, 4 Ga and 4 Zn", "bonds_broken": "1 Ga–O and 3 Zn–O", "bonds_made": "5 Ga–O and 3 Zn–O"}, "saddle": {"its_unstable_mode_moves_most": "O", "moving_O's_metals": "Ga at 1.88 Å (4 O), Zn at 1.94 Å (4 O), Ga at 2.18 Å (5 O), Ga at 2.33 Å (5 O)", "atoms_within_3.5_Å_of_the_moving_O_xyz": "O 0.00 0.00 0.00; Ga -0.45 0.97 1.55; Zn -0.34 0.78 -1.75; Ga -1.97 -0.92 0.10; Ga 2.16 -0.32 0.82; O -1.31 -0.74 2.04; O 1.29 0.76 2.15; O -2.12 -0.14 -1.60; O 1.40 0.03 -2.51; O 1.36 -2.23 1.30; Zn 0.15 -3.04 -0.08; O -0.07 3.02 0.42; O -1.80 -2.75 -0.04; O 0.52 -2.66 -1.96; O 3.21 0.97 -0.05; Zn -0.03 -1.90 2.84; Ga 2.15 -1.74 -2.11", "imaginary_wavenumber_cm⁻¹": 106}, "end": {"trapped_electrons": {"of_the_highest_filled_level": "Ga with 3 O has 23% (and gains 0.72 e), Zn with 3 O has 22% (and gains 0.48 e)", "closest_of_those_metals": "Ga–Zn at 2.45 Å, against 3.22 in the perfect film"}, "metals_about_the_emptied_site": "Ga2Zn"}, "end_over_the_start_eV": {"r²SCAN": 0.51, "HSE06": 0.8, "DD-PBE0": 0.99, "HISS": 1.35, "HSE06, relaxed": 0.8}, "barrier_eV": {"r²SCAN": 0.69, "HSE06": 0.99, "DD-PBE0": 1.18, "HISS": 1.56, "HSE06, relaxed": 0.98}, "barrier's_range_across_methods": {"eV": 0.87, "percent_of_their_mean": 80}, "zero-point_change_eV": -0.18, "other_saddles_that_slow_it": [{"over_r²SCAN's_highest_eV": {"r²SCAN": -0.13, "HSE06": -0.4, "DD-PBE0": -0.63, "HISS": -1.04}, "imaginary_wavenumber_cm⁻¹": 99, "zero-point_change_eV": 0.02, "prefactor_THz": {"100 °C": 33.0, "250 °C": 41.0, "400 °C": 45.0}}], "rates": {"100 °C": {"prefactor_THz": 1200.0, "log10_of_the_rate_per_second": {"r²SCAN": 5.5, "HSE06": 1.7, "DD-PBE0": -0.9, "HISS": -6.0, "HSE06, relaxed": 1.8}, "range_in_decades": 11.5}, "250 °C": {"prefactor_THz": 490.0, "log10_of_the_rate_per_second": {"r²SCAN": 7.8, "HSE06": 5.2, "DD-PBE0": 3.3, "HISS": -0.4, "HSE06, relaxed": 5.2}, "range_in_decades": 8.1}, "400 °C": {"prefactor_THz": 330.0, "log10_of_the_rate_per_second": {"r²SCAN": 9.1, "HSE06": 7.1, "DD-PBE0": 5.7, "HISS": 2.8, "HSE06, relaxed": 7.2}, "range_in_decades": 6.2}}, "notes": ["Its rates count the other saddle given too, while the barrier and the prefactor beside them are those of r²SCAN's highest alone. A height over it is from single points at both saddles, as the search left them, with spin tested only at a narrow gap. Relaxed HSE06 takes HSE06's."]}]}], "note_on_the_runs": "A run of rough relaxations has up to four, with the time of all and the steps of the longest.", "run_times": ["rough r²SCAN relaxations of a search, in our DFT code, 10 runs (167 atoms): 130 to 1,235 s each on 4 vCPUs (AMD EPYC, Intel Xeon).", "rough r²SCAN bands, with their saddles and descents, in our DFT code, 71 runs (167 atoms): 145 to 5,478 s each on 4 vCPUs (AMD EPYC, Intel Xeon).", "rough r²SCAN bands, with their saddles and descents, in our DFT code, 29 runs (167 atoms): 100 to 4,462 s each on 8 vCPUs (AMD EPYC, Intel Xeon).", "r²SCAN saddle search and single point, in our DFT code, 5 runs (167 atoms): 14 to 23 s each on one H100.", "single points in HSE06, DD-PBE0, HISS, with the search for lower states, in our DFT code, 8 runs (167 atoms): 36 to 75 s each on one H100.", "HSE06 saddle search and single point, in our DFT code, 4 runs (167 atoms): 25 to 41 s each on one H100.", "r²SCAN relaxation and single point, in our DFT code, 4 runs (167 atoms): 12 to 17 s each on one H100.", "HSE06 relaxation and single point, in our DFT code, 4 runs (167 atoms): 20 to 31 s each on one H100.", "the whole cell's rough r²SCAN force constants, by finite differences, in our DFT code, 8 runs (167 atoms): 151 to 184 s each on one H100.", "single points in r²SCAN, HSE06, DD-PBE0, HISS, with the search for lower states, in our DFT code, 3 runs (167 atoms): 42 to 60 s each on one H100."]}